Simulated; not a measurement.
{"formula": "LaGdV2O8", "space_group": "I-4m2", "property": "band gap", "method": {"name": "HSE06, without phonons or spin–orbit coupling", "program": "dft", "known_error": "In our tests on 35 oxides of early transition metals to which it gave over 4 eV, HSE06's gap was always wider than the measured one, mostly an edge of absorption, by 1.0 eV on average."}, "notes": ["HSE06 with spin–orbit coupling isn't set up here for magnets.", "Coordinates of k are in the reciprocal axes of the conventional cell.", "The remaining notes are on the crystal's structure and ground state.", "r²SCAN can choose the wrong magnetic order, or give one to a crystal that really has none."], "caution": "The crystal's structure or ground state is in some doubt; see the notes after the results.", "structure": {"cell": {"a": 7.342, "c": 6.442}, "sites": [["La", "2a", 0, 0, 0], ["Gd", "2c", 0, 0.5, 0.25], ["V", "2b", 0, 0, 0.5], ["V", "2d", 0, 0.5, 0.75], ["O", "8i", 0.183, 0, 0.6649], ["O", "8i", 0.3237, 0, 0.0771]], "relaxed_in": "r²SCAN", "starting_structure": "a guess, made by putting other elements into another crystal's structure, and relaxing or resizing it with learned potentials"}, "values": {"band_gap_eV": 4.51, "gap_type": "direct", "valence_top_at": "Γ", "conduction_bottom_at": "Γ", "least_direct_gap_eV": 4.51, "band_gap_with_spin_orbit_eV": null}, "ground_state": {"method": "r²SCAN", "program": "dft", "energy_above_hull_meV_per_atom": 10, "band_gap_eV": 3.37, "magnetic_order": "ferromagnetic", "kind_of_order_is_decided_in_this_method": false}, "notes_on_the_results": {"notes": ["Both edges belong to the majority spin.", "The valence bands are as high at the zone-boundary point k = (0.5, 0, 0.5), to within 0.01 eV.", "The remaining notes are on the crystal's structure and ground state.", "The magnetic order is undecided, since the lowest states are too close to rank with confidence."]}, "run_times": {"this_property": ["HSE06 single point with band energies (12 atoms, 3×3×3 k-mesh, bands at 4 k-points, spin-polarised): 32 s on 16 vCPUs (Intel Xeon)."]}}